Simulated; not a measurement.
{"formula": "K5SiP3", "space_group": "Pnma", "property": "orbital make-up of the electronic states", "method": {"name": "r²SCAN+rVV10, with Löwdin's projections of the states", "program": "our DFT code", "known_error": "In our tests on 61 crystals, our DFT code and VASP agreed within 0.05 eV on a centre and 1 point on a share nine times in ten, but another choice of orbitals often changes a share by 10 to 60% of itself, and typically moves a centre by 0.1 eV, or by 0.3 for an early metal's d and 0.7 for a metal's p."}, "notes": ["Our DFT code projects the states on free atoms' orbitals, made orthogonal by Löwdin's method, and our own script averages over energy, so counts and shares are approximate.", "A shell's centre is the mean energy of the middle 80% of its filled states, over all its element's atoms, and its marks are the means around their 10% and 90% points. Its count includes its share of the bonds, so a formally empty shell has one too.", "Energies are from the valence-band top, and states are counted down to −17 eV. A shell may have gaps between its marks, so its centre is a mean and needn't be a level. Weight in a distant band can pull a mark far out, and the centre too.", "The shares of the highest filled and the lowest empty state are means over any states that are degenerate with them. Those within 0.3 eV can differ, since a flatter band nearby can outweigh that state.", "The rest of the states lies in shells that aren't named, such as most elements' outer s, or in no orbital, as between the atoms. Most metals' empty p shells aren't projected on, so their neighbours' counts and shares take in part of that weight."], "caution": "The crystal's structure or ground state is in some doubt; see the notes after the results.", "values": {"filled_shells": {"K 3p": {"electrons_per_atom": 6.0, "centre_eV": -14.74, "lower_mark_eV": -15.2, "upper_mark_eV": -14.4}, "Si 3p": {"electrons_per_atom": 2.6, "centre_eV": null, "lower_mark_eV": null, "upper_mark_eV": -2.5}, "P 3p": {"electrons_per_atom": 4.4, "centre_eV": -1.55, "lower_mark_eV": -3.8, "upper_mark_eV": -0.4}}, "shares_within_0.3_eV_of_the_valence_band_top_percent": {"P 3p": 92, "the rest": 8}, "shares_within_0.3_eV_of_the_conduction_band_bottom_percent": {"Si 3p": 43, "P 3p": 25, "the rest": 32}, "shares_of_the_highest_filled_state_percent": {"P 3p": 94, "the rest": 6}, "shares_of_the_lowest_empty_state_percent": {"Si 3p": 44, "P 3p": 20, "the rest": 36}}, "structure": {"cell": {"a": 14.647, "b": 5.131, "c": 14.133}, "sites": [["K", "4c", 0.0264, 0.25, 0.1273], ["K", "4c", 0.0686, 0.25, 0.4226], ["K", "4c", 0.0866, 0.25, 0.6774], ["K", "4c", 0.2723, 0.25, 0.2661], ["K", "4c", 0.3092, 0.25, 0.551], ["Si", "4c", 0.2789, 0.25, 0.9113], ["P", "4c", 0.1293, 0.25, 0.9043], ["P", "4c", 0.3454, 0.25, 0.0494], ["P", "4c", 0.3635, 0.25, 0.7828]], "relaxed_in": "r²SCAN+rVV10", "starting_structure": "a guess, made by putting other elements into another crystal's structure, and relaxing or resizing it with learned potentials"}, "ground_state": {"method": "r²SCAN+rVV10", "program": "our DFT code", "energy_above_hull_meV_per_atom": 0, "magnetic_order": "none"}, "notes_on_the_results": {"notes": ["Part of Si 3p lies far down, among the s bands, which pull its lower mark down to −9.4 eV, and can pull its centre too, which comes out at −4.65 eV, so neither is given as a value.", "The highest energy at which K 3p holds most of the states is −14.37 eV, and the next band begins 3.05 eV above that.", "The remaining notes are on the crystal's structure and ground state.", "At its size, the gap in r²SCAN+rVV10 is typically 20 to 40% too narrow, by our tests, and can be under half the real one."]}, "run_times": {"this_property": ["Our DFT code, r²SCAN+rVV10 single point with density of states (36 atoms, 54 k-points, 176-point k-mesh for the density of states): 3.9 min on 16 vCPUs (Intel Xeon)."]}}